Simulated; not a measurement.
{"series": "Competing phases: perovskite CaTiO₃ with n times 1 Na for Ca and 1 Ta for Ti, with its cations in a quasi-random order, stress-free", "what_changes": "the share", "about": "These values are gathered from the members' own records, and the series may have further members that aren't given here. A pair of members is compared in the methods that have both. The methods disagree on it if two put it in opposite orders, each by more than any stated margin, and it's otherwise too close to tell if one is within that margin. Signs are counted likewise. A percentage is null where the mean size is within the margin. Agreement between methods doesn't show that they're right.", "quantities": [{"quantity": "its energy over the compounds into which it could split, in meV per formula unit", "methods_and_checks": ["DFT in VASP at 0 K, in small ordered cells, from structures that the learned potential PET-MAD proposed. Each functional has its own relaxations, but for HSE06, which is on the r²SCAN+rVV10 structures. For such cells it has no check against measurements. A doped cell is one arrangement in one shape of cell, either of which can decide the sign of a change."], "members": [{"member": "n = 1 in 8 formula units, Ca₇NaTi₇TaO₂₄", "r²SCAN+rVV10": 26.7, "PBEsol": 24.9, "LDA": 28.5, "HSE06": 21.0}, {"member": "n = 2 in 8 formula units, Ca₆Na₂Ti₆Ta₂O₂₄", "note": "As the cell repeats, its added Na and Ta atoms form endless rows of sites under 4 Å apart. ", "r²SCAN+rVV10": 39.4, "PBEsol": 36.5, "LDA": 41.8, "HSE06": 31.3}, {"member": "n = 4 in 8 formula units, Ca₄Na₄Ti₄Ta₄O₂₄", "note": "As the cell repeats, its added Na and Ta atoms form an endless network of sites under 4 Å apart. ", "r²SCAN+rVV10": 59.5, "PBEsol": 56.1, "LDA": 60.1, "HSE06": 50.9}], "agreement": {"margin": 1.5, "all methods": {"on_each_member's_sign": {"agree": 3, "disagree": 0}, "on_each_pair's_order": {"agree": 3, "disagree": 0}}, "PBEsol against r²SCAN+rVV10": {"on_each_member's_sign": {"agree": 3, "disagree": 0}, "on_each_pair's_order": {"agree": 3, "disagree": 0}, "mean_difference": -2.7, "mean_absolute_difference_as_percent_of_the_mean_size": 6.4, "mean_absolute_difference_in_changes_between_members_as_percent_of_their_mean_size": 4.9}, "LDA against r²SCAN+rVV10": {"on_each_member's_sign": {"agree": 3, "disagree": 0}, "on_each_pair's_order": {"agree": 3, "disagree": 0}, "mean_difference": 1.6, "mean_absolute_difference_as_percent_of_the_mean_size": 3.8, "mean_absolute_difference_in_changes_between_members_as_percent_of_their_mean_size": 5.5}, "HSE06 against r²SCAN+rVV10": {"on_each_member's_sign": {"agree": 3, "disagree": 0}, "on_each_pair's_order": {"agree": 3, "disagree": 0}, "mean_difference": -7.47, "mean_absolute_difference_as_percent_of_the_mean_size": 17.8, "mean_absolute_difference_in_changes_between_members_as_percent_of_their_mean_size": 8.8}}}]}